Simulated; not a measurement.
{"formula": "Zr2PdAl3", "space_group": "R-3m", "property": "magnetic ground state among collinear orders", "method": {"name": "r²SCAN", "program": "dft", "known_error": "On metals with no moment on V to Ni or in an f shell in our tests, it told rightly whether a magnet has a net moment or is an antiferromagnet in 4 of 7, gave moments to 7 of 18 that have no magnetic order, and made weak magnets' moments several times too large. Its competing phases and elements may have used one too. Put on one zero, their energies agreed within 0.13 meV per atom in nine of ten, but about one magnetic run in fifty ended in another state."}, "notes": ["The moments are spins alone, and a site's is that within a sphere whose radius is about 0.4 of its atom's shortest bond.", "r²SCAN can give a metal moments that are too large, or that the real one lacks, and can choose the wrong order."], "caution": "Some of these results are doubtful; see the notes after them.", "values": {"magnetic_order": "ferromagnetic", "kind_of_order_is_decided_in_this_method": true, "net_moment_μB_per_formula_unit": 1.75, "magnetisation_T": 0.2, "site_moments_μB": {"Zr": 0.54, "Pd": 0.05}, "spin_polarisation_at_fermi_level_percent": -8, "list_of_orders": [{"order": "parallel spins", "energy_meV_per_magnetic_atom": 0}, {"order": "spins opposed in none of the Zr–Zr pairs at 3.08 Å, half at 3.29 Å and all at 6.14 Å (0.2 to 0.6 μB on Zr)", "energy_meV_per_magnetic_atom": 16.3}, {"order": "spins opposed in none of the Zr–Zr pairs at 3.08 Å, 1/3 at 3.29 Å and 2/3 at 6.14 Å", "energy_meV_per_magnetic_atom": 17.7}, {"order": "spins opposed in none of the Zr–Zr pairs at 3.08 Å, 1/3 at 3.29 Å and 1/3 at 6.14 Å", "energy_meV_per_magnetic_atom": 18.7}, {"order": "spins opposed in all of the Zr–Zr pairs at 3.08 Å, none at 3.29 Å and all at 6.14 Å (0.3 μB on Zr)", "energy_meV_per_magnetic_atom": 30}]}, "structure": {"cell": {"a": 5.361, "c": 12.569}, "sites": [["Zr", "6c", 0, 0, 0.3775], ["Pd", "3a", 0, 0, 0], ["Al", "9d", 0.5, 0, 0.5]], "relaxed_in": "r²SCAN", "starting_structure": "a guess, made by putting other elements into another crystal's structure, and relaxing or resizing it with learned potentials"}, "ground_state": {"method": "r²SCAN", "program": "dft", "energy_above_hull_meV_per_atom": 0}, "notes_on_the_results": {"notes": ["By their coarse meshes of k-points, the list's energies can be several meV off.", "The polarisation is averaged over about 0.1 eV, and is negative since it favours the minority spin.", "This is the lowest state found from 11 collinear starts. The list's distances and energies, per Zr, are from rougher runs with fewer k-points, on the structure relaxed from parallel spins. With the two compared states relaxed and with the full k-points, the best other state (spins opposed in none of the pairs at 3.08 Å, 1/3 at 3.29 Å and 2/3 at 6.14 Å) lies 16.9 meV per Zr higher. The list leaves out further states, from +35 up."]}}